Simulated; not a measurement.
{"property": "energy of slip along a plane", "host": "Ru", "host_structure": "fcc", "slip": "slip by 1/6[1 1 -2] on (1 1 1)", "condition": "+2% of biaxial strain", "series": ["The slip by 1/6[1 1 -2] on (1 1 1) in fcc Ru, by biaxial strain"], "definition": "It's the generalised stacking-fault energy: the excess over the perfect crystal, for each unit of area, as the crystal above a plane slips on that below. Its highest value is the unstable fault energy, and isn't a dislocation's Peierls barrier. On the straight path the atoms and the cell relax only along the normal. No atom relaxes along the vector, and the plane keeps its smallest cell, so a lower route may exist. The strain lies in the fault's plane, and the crystal is free along the normal.", "method": "r²SCAN, with plane waves and PAW, in a leaning periodic cell of 10 atoms with no vacuum, and one slip plane in its 22 Å. The learned potential PET-MAD mapped 77 shifts, up to 0.5 Å to either side of the straight path, in the unstrained neutral crystal. It found no route over 4% lower, and r²SCAN's top fell by under 2% when it was shaken and freed sideways. The plane waves faded out smoothly about a cutoff of 450 eV, with Gaussian smearing of 0.2 eV, and energies are taken to zero width. It was relaxed on 17×17×2 (generalised) k-points, and its energy is on 31×31×4 (generalised). The DFT code's search for lower electronic states ran on each final structure, and included magnetic ones. PBEsol, RPBE and LDA repeated the highest points and the end as single points on r²SCAN's structures, at 360, 360 and 360 eV. The structures were scaled by 0.996 for PBEsol, 1.012 for RPBE and 0.990 for LDA, which brings the pure host to that functional's own volume. There is no spin–orbit coupling, and no vibration or temperature. Neighbours are listed out to 3.27 Å, or to 1.22 times the nearest one's distance if that is more.", "known_errors": "The energy of slip hasn't been checked against measurements. Cells half as long again moved six curves' tops by 0.3% on average. A search on a wider grid, with about four times the points, found no lower unbroken path for any of 20 curves drawn at random. The effect of strain or of carriers hasn't been checked against measurements.", "geometry_r2SCAN": {"vector_in_the_printed_cells_ang": [1.365, 0.788, 0.0], "its_length_ang": 1.576, "gap_between_the_atomic_planes_ang": 2.166}, "straight_path": {"highest_energy_mJ_per_m2": {"r2SCAN": 493, "PBEsol": 533, "RPBE": 451, "LDA": 554}, "agreement": "The methods agree on the sign. They span 103, or 20% of their mean size.", "its_share_of_the_vector": 0.45, "steepest_slope_r2SCAN_GPa": 10.79, "curve_r2SCAN": {"share_of_the_vector": [0.1, 0.2, 0.3, 0.4, 0.45, 0.5, 0.6, 0.7, 0.8, 0.9, 1.0], "energy_mJ_per_m2": [60.2, 206, 369, 477, 493, 475, 329, 42.4, -316, -623, -747], "restoring_stress_GPa": [7.14, 10.56, 9.16, 3.74, -0.05, -4.38, -13.68, -21.03, -22.23, -14.6, 0.0], "expansion_along_the_normal_ang": [0.01, 0.02, 0.03, 0.04, 0.04, 0.03, 0.0, -0.03, -0.07, -0.09, -0.1], "shortest_distance_across_the_plane_ang": ["Ru–Ru 2.65", "Ru–Ru 2.64", "Ru–Ru 2.64", "Ru–Ru 2.65", "Ru–Ru 2.65", "Ru–Ru 2.64", "Ru–Ru 2.62", "Ru–Ru 2.59", "Ru–Ru 2.58", "Ru–Ru 2.58", "Ru–Ru 2.61"]}, "at_the_highest_point_r2SCAN": {"on_the_coarser_mesh_mJ_per_m2": 472, "nearest_inequivalent_atoms": [{"element": "Ru", "height_ang": -5.44, "neighbours_ang": "3 Ru at 2.675, 3 Ru at 2.700, 6 Ru at 2.730", "bader_charge_e": -0.01}, {"element": "Ru", "height_ang": -3.25, "neighbours_ang": "3 Ru at 2.637, 3 Ru at 2.700, 6 Ru at 2.730", "bader_charge_e": 0.01}, {"element": "Ru", "height_ang": -1.13, "neighbours_ang": "3 Ru at 2.637, 2 Ru at 2.646, 6 Ru at 2.730, 1 Ru at 3.218", "bader_charge_e": -0.01}], "cell_ang": [[2.73, 0.0, 0.0], [1.365, 2.365, 0.0], [-0.751, 1.143, 21.699]], "atoms_ang": ["Ru 1.365 0.788 1.068", "Ru 2.730 1.576 3.230", "Ru 1.365 2.365 5.392", "Ru 1.365 0.788 7.584", "Ru 2.730 1.576 9.698", "Ru 1.980 2.719 11.964", "Ru 1.980 1.143 14.078", "Ru 0.614 1.931 16.270", "Ru 1.980 2.719 18.432", "Ru 1.980 1.143 20.594"]}}, "energy_at_the_straight_path's_end_mJ_per_m2": {"r2SCAN": -747, "PBEsol": -721, "RPBE": -654, "LDA": -745}, "perfect_crystal_r2SCAN": {"space_group": "Fm-3m (225)", "unstrained_cell_to_which_the_indices_refer": {"a_ang": 3.786, "b_ang": 3.786, "c_ang": 3.786, "alpha": 90.0, "beta": 90.0, "gamma": 90.0}, "bulk_modulus_at_fixed_shape_and_sites_GPa": 332, "stress_xx_yy_zz_GPa_tension_positive": [13.6, 13.6, 0.0], "atoms": [{"element": "Ru", "neighbours_ang": "6 Ru at 2.679, 6 Ru at 2.730", "bader_charge_e": 0.0}]}, "run_times": ["r²SCAN relaxation of the perfect crystal, in the DFT code (1 atoms): 14 s on 8 vCPUs (AMD EPYC).", "a search of paths of slip on the learned potential PET-MAD (6 atoms): 18 s on 16 vCPUs (AMD EPYC).", "r²SCAN single points of the perfect crystal, in the DFT code (10 atoms): 225 s on 8 vCPUs (AMD EPYC).", "r²SCAN relaxations and single points along a slip, in the DFT code, 3 runs (10 atoms): 372 to 3,243 s each on 16 vCPUs (Intel Xeon, Intel Xeon 6975P-C).", "PBEsol search for the perfect crystal's volume, in the DFT code (1 atoms): 8 s on 8 vCPUs (AMD EPYC).", "PBEsol single points on r²SCAN's structures, in the DFT code (10 atoms): 246 s on 16 vCPUs (Intel Xeon 6975P-C).", "RPBE search for the perfect crystal's volume, in the DFT code (1 atoms): 7 s on 8 vCPUs (AMD EPYC).", "RPBE single points on r²SCAN's structures, in the DFT code (10 atoms): 429 s on 16 vCPUs (AMD EPYC 9755).", "LDA search for the perfect crystal's volume, in the DFT code (1 atoms): 4 s on 8 vCPUs (AMD EPYC).", "LDA single points on r²SCAN's structures, in the DFT code (10 atoms): 213 s on 16 vCPUs (Intel Xeon)."]}